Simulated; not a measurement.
{"series": "Core-level shifts of the host's atoms around a guest on a site of B next to O on a site of N in bulk hexagonal BN", "what_changes": "the guest and the charge, and with them at times the shape or the kind of site", "about": "These values are gathered from the members' own records, and the series may have further members that aren't given here. A pair of members is compared in the methods that have both. The methods disagree on it if two put it in opposite orders, each by more than any stated margin, and it's otherwise too close to tell if one is within that margin. Signs are counted likewise. A percentage is null where the mean size is within the margin. Agreement between methods doesn't show that they're right.", "quantities": [{"quantity": "the B 1s shift of the defect's own B, or else of the one whose bonds it changes most, or if our count of bonds finds none, of the one within 5.5 Å that has the largest initial-state shift, against its own site in the perfect crystal (or, if it's on none, the mean of the sites), in eV", "methods_and_checks": ["Each is a ΔSCF shift in VASP, with a whole core hole, on r²SCAN's structure in a cell of 168 sites, and is positive for a higher binding energy. A small v is a vacancy. This method missed its lab check: r²SCAN's shifts of hosts' atoms were a mean 56% off those measured for the same bonds at surfaces, at interfaces and in films, mostly too large at charged defects and too small at neutral ones, and its shifts of guests were 89% off. That of Si–H in silicon had the wrong sign, and no metal's line was checked. In our test on one pair of gas molecules, the frozen core of this PAW file for B made the B 1s shift 7% larger than all-electron ΔSCF's in PySCF."], "members": [{"member": "Al_B–O_N(-1)", "note": "The B is on or near a site of its own, 1.4 Å from the nearest part of the defect, and has 2 N at 1.42 to 1.44 Å and 1 O at 1.43 Å. Another B's initial-state shift in r²SCAN is the other way, -2.16 eV against this one's +0.59. With the hole the lowest empty level lies only 0.14 eV in r²SCAN and 0.08 eV in PBEsol above the highest filled one, at this k-point, and the far atoms feel only part of the charge that they do of a hole in the perfect crystal (67% in PBEsol). So some charge may have fallen towards that hole, or another final state may lie close by, and this shift is less sure.", "r²SCAN": 0.48, "HSE06": 0.57, "PBEsol": 0.4}, {"member": "Be_B–O_N(0)", "note": "The B is on or near a site of its own, 1.4 Å from the nearest part of the defect, and has 2 N at 1.42 to 1.43 Å and 1 O at 1.44 Å.", "r²SCAN": 1.37, "HSE06": 1.4, "PBEsol": 1.29}, {"member": "C_B–O_N(0)", "note": "The B is on or near a site of its own, 1.4 Å from the nearest part of the defect, and has 1 O at 1.39 Å and 2 N at 1.44 to 1.46 Å.", "r²SCAN": 0.88, "HSE06": 0.87, "PBEsol": 0.83}, {"member": "Mg_B–O_N(0)", "note": "The B is on or near a site of its own, 1.4 Å from the nearest part of the defect, and has 1 O at 1.41 Å and 2 N at 1.43 to 1.44 Å. Another B's initial-state shift in r²SCAN is the other way, -0.97 eV against this one's +0.94.", "r²SCAN": 1.06, "HSE06": 1.08, "PBEsol": 0.99}], "agreement": {"margin": 0.1, "all methods": {"on_each_member's_sign": {"agree": 4, "disagree": 0}, "on_each_pair's_order": {"agree": 6, "disagree": 0}}, "HSE06 against r²SCAN": {"on_each_member's_sign": {"agree": 4, "disagree": 0}, "on_each_pair's_order": {"agree": 6, "disagree": 0}, "mean_difference": 0.0325, "mean_absolute_difference_as_percent_of_the_mean_size": 4.0, "mean_absolute_difference_in_changes_between_members_as_percent_of_their_mean_size": 10.9}, "PBEsol against r²SCAN": {"on_each_member's_sign": {"agree": 4, "disagree": 0}, "on_each_pair's_order": {"agree": 6, "disagree": 0}, "mean_difference": -0.07, "mean_absolute_difference_as_percent_of_the_mean_size": 7.4, "mean_absolute_difference_in_changes_between_members_as_percent_of_their_mean_size": 3.5}}}]}